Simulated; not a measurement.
{"series": "Paramagnetic B as an interstitial, at the charge +2, with S = 1/2", "what_changes": "the host or the site, and with them perhaps the atom that holds the spin", "about": "These values are gathered from the members' own records, and the series may have further members that aren't given here. A pair of members is compared in the methods that have both. The methods disagree on it if two put it in opposite orders, each by more than any stated margin, and it's otherwise too close to tell if one is within that margin. Signs are counted likewise. A percentage is null where the mean size is within the margin. Agreement between methods doesn't show that they're right.", "quantities": [{"quantity": "the isotropic hyperfine coupling of ¹¹B, in MHz", "methods_and_checks": ["These are calculated by DFT in VASP, in HSE06, a dielectric-dependent PBE0, r²SCAN and PBEsol, all at HSE06's static structure, with no spin–orbit coupling. Even in the hybrids, a small isotropic part can be off by tens of per cent or more for that reason, as each record's tests on radicals show. Each cell has one k-point. For the same spin density a coupling goes as 1/S. Against measured couplings, HSE06's median error in size was 7% for nuclei other than transition-metal guests' own, which passed our check, and 39% for those, which missed it: d³ and d⁵ ions were too small, and the d⁷ and d⁸ ions of Co, Ni and Cu too large."], "members": [{"member": "B_i(+2) in 4H-SiC", "HSE06": 249.0, "DD-PBE0": 237.0, "r²SCAN": 284.0, "PBEsol": 207.0}, {"member": "B_i(+2) in monoclinic HfO₂", "note": "never the lowest charge", "HSE06": 289.0, "DD-PBE0": 287.0, "r²SCAN": 320.0, "PBEsol": 251.0}, {"member": "B_i(+2) in α-quartz SiO₂", "note": "never the lowest charge", "HSE06": 659.0, "DD-PBE0": 671.0, "r²SCAN": 698.0, "PBEsol": 618.0}], "agreement": {"margin": 1.0, "all methods": {"on_each_member's_sign": {"agree": 3, "disagree": 0}, "on_each_pair's_order": {"agree": 3, "disagree": 0}}, "DD-PBE0 against HSE06": {"on_each_member's_sign": {"agree": 3, "disagree": 0}, "on_each_pair's_order": {"agree": 3, "disagree": 0}, "mean_difference": -0.667, "mean_absolute_difference_as_percent_of_the_mean_size": 2.2, "mean_absolute_difference_in_changes_between_members_as_percent_of_their_mean_size": 5.9}, "r²SCAN against HSE06": {"on_each_member's_sign": {"agree": 3, "disagree": 0}, "on_each_pair's_order": {"agree": 3, "disagree": 0}, "mean_difference": 35.0, "mean_absolute_difference_as_percent_of_the_mean_size": 8.8, "mean_absolute_difference_in_changes_between_members_as_percent_of_their_mean_size": 2.0}, "PBEsol against HSE06": {"on_each_member's_sign": {"agree": 3, "disagree": 0}, "on_each_pair's_order": {"agree": 3, "disagree": 0}, "mean_difference": -40.3, "mean_absolute_difference_as_percent_of_the_mean_size": 10.1, "mean_absolute_difference_in_changes_between_members_as_percent_of_their_mean_size": 1.0}}}, {"quantity": "the net spin in the space that is nearer to the guest than to any other atom, in electrons", "methods_and_checks": ["These are calculated by DFT in VASP, in HSE06, a dielectric-dependent PBE0, r²SCAN and PBEsol, all at HSE06's static structure, with no spin–orbit coupling. Even in the hybrids, a small isotropic part can be off by tens of per cent or more for that reason, as each record's tests on radicals show. Each cell has one k-point. For the same spin density a coupling goes as 1/S. Against measured couplings, HSE06's median error in size was 7% for nuclei other than transition-metal guests' own, which passed our check, and 39% for those, which missed it: d³ and d⁵ ions were too small, and the d⁷ and d⁸ ions of Co, Ni and Cu too large."], "members": [{"member": "B_i(+2) in 4H-SiC", "HSE06": 0.431, "DD-PBE0": 0.415, "r²SCAN": 0.442, "PBEsol": 0.37}, {"member": "B_i(+2) in monoclinic HfO₂", "note": "never the lowest charge", "HSE06": 0.501, "DD-PBE0": 0.497, "r²SCAN": 0.499, "PBEsol": 0.442}, {"member": "B_i(+2) in α-quartz SiO₂", "note": "never the lowest charge", "HSE06": 0.729, "DD-PBE0": 0.739, "r²SCAN": 0.726, "PBEsol": 0.697}], "agreement": {"margin": 0.02, "all methods": {"on_each_member's_sign": {"agree": 3, "disagree": 0}, "on_each_pair's_order": {"agree": 3, "disagree": 0}}, "DD-PBE0 against HSE06": {"on_each_member's_sign": {"agree": 3, "disagree": 0}, "on_each_pair's_order": {"agree": 3, "disagree": 0}, "mean_difference": -0.00333, "mean_absolute_difference_as_percent_of_the_mean_size": 1.8, "mean_absolute_difference_in_changes_between_members_as_percent_of_their_mean_size": 8.7}, "r²SCAN against HSE06": {"on_each_member's_sign": {"agree": 3, "disagree": 0}, "on_each_pair's_order": {"agree": 3, "disagree": 0}, "mean_difference": 0.002, "mean_absolute_difference_as_percent_of_the_mean_size": 1.0, "mean_absolute_difference_in_changes_between_members_as_percent_of_their_mean_size": 4.7}, "PBEsol against HSE06": {"on_each_member's_sign": {"agree": 3, "disagree": 0}, "on_each_pair's_order": {"agree": 3, "disagree": 0}, "mean_difference": -0.0507, "mean_absolute_difference_as_percent_of_the_mean_size": 9.2, "mean_absolute_difference_in_changes_between_members_as_percent_of_their_mean_size": 9.7}}}]}